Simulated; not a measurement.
{"material": "P-3m1 AgBiS₂(0001) on F-43m InP(111)B", "family": "junctions of semiconductors and insulators", "design": {"substrate": "InP", "film": "AgBiS2", "fit": 1}, "method": "Our DFT code. r²SCAN+rVV10 with PAW at 480 eV and a dipole correction, on two stoichiometric slabs that meet at one interface, in vacuum. A metal's slab is about 12 Å thick, and another's about 18 to 22 Å, or less in the densest crystals. The learned potential PET-MAD, with D3, thins the strained film, relaxes each slab's far face, and searches the placings of a few stored endings. It moves a magnetic metal, and some other magnets, only as a whole, and those thin as a usual metal does. For up to three pairs of endings, DFT then relaxes up to 6 Å on each side of the interface, with the rest of the film rigid, and the same atoms of each slab alone. The values are those of the pair with the highest work of separation less the cost of its two cuts, which is the potential's less what the bare slabs gain in DFT. Band edges are the unstrained bulk crystals' in HSE06, plus spin–orbit shifts from r²SCAN in VASP where an element is as heavy as Cu (in a magnet, only with Se, Br, Te or I). They are lined up by the atoms' potentials in each slab's middle, and followed to the interface along any field there. Where a metal's carriers enter r²SCAN's own bands, they are read just behind the relaxed atoms. The crystals were relaxed once beforehand in VASP's r²SCAN+rVV10, and PET-MAD ranked their faces.", "check_against_measurements": {"summary": "The valence offsets were compared with published measurements on 103 pairs, whatever face was measured, and the conduction offsets on 40, many of them derived from measured gaps. They were 0.91 and 0.93 eV off (root mean square). Half of the valence offsets were within 0.38 eV, but 19 missed by over 1 eV, and the worst by 3.9 eV. Sorted afterwards, those with a face that is said to be made neutral by a partly filled plane, or with a warning of a field, did no better than predicting no change, and those with a gap of over 6 eV were about 1.2 eV off. The work and the dipole are unchecked. About a fifth of the library was added after this comparison: most of its magnets, ordered alloys and semimetals, every crystal of over 24 atoms, and those with Pr, Nd or a noble gas.", "properties": {"valence offset": {"bar": "missed, with a mean error in a change of 0.92 eV, against a bar of 0.35 and 1.76 for predicting no change", "least_change_taken_as_resolved": "0.95 eV"}, "conduction offset": {"bar": "missed, with a mean error in a change of 0.70 eV, against a bar of 0.35 and 1.42 for predicting no change", "least_change_taken_as_resolved": "0.95 eV"}}}, "known_limit": "Our DFT code often warns that a k-mesh, which is shifted off Γ, lacks the crystal's symmetry. For 107 bulk crystals with that warning, the HSE06 gaps were within 0.1 eV of VASP's. Its effect on the slabs is untested.", "no_result": "The band edges of bulk AgBiS₂ couldn't be calculated, so no DFT was run on the interface. The electrons did not reach self-consistency.", "run_times": ["structure search with the learned potential PET-MAD and D3 (152 atoms): 508 s on 16 vCPUs (AMD EPYC).", "r²SCAN+rVV10 potentials and edges of a bulk crystal in our DFT code, 2 runs (2 to 12 atoms): 5 to 13 s each on 16 vCPUs (AMD EPYC, Intel Xeon).", "HSE06 band edges of a bulk crystal in our DFT code, 2 runs (2 to 12 atoms): 19 to 21 s each on 16 vCPUs (Intel Xeon)."]}